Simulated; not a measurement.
{"material": "F-43m CdTe(110) on Cmc2₁ Ag₂GeS₃(100)", "family": "junctions of semiconductors and insulators", "design": {"substrate": "Ag2GeS3", "film": "CdTe", "fit": 1}, "method": "One abrupt interface between two stoichiometric slabs in vacuum, at 0 K, with the film strained to the substrate. Indices are on the axes of each space group's standard setting. Each crystal was relaxed beforehand in r²SCAN+rVV10 in VASP. The learned potential PET-MAD ranked its faces and endings, and with D3 chose the arrangement, and but for magnetic metals and some other magnets set the film's thinning and inner displacements and each slab's far face, which DFT holds as they are. r²SCAN+rVV10 in our DFT code (PAW, 480 eV, dipole correction) relaxed up to 6 Å on each side of the interface, and the same atoms of each slab alone, for up to three pairs of endings. The values are those of the pair with the highest work of separation less the cost of its two cuts, which is the potential's less what the bare slabs gain in DFT. Band edges are those of the unstrained bulk crystals in HSE06, plus any spin–orbit shift from r²SCAN in VASP, lined up by the atoms' potentials in each slab's middle, and followed to the interface along any field there.", "check_against_measurements": {"summary": "The valence offsets were compared with published measurements on 103 pairs, whatever face was measured, and the conduction offsets on 40, many of them derived from measured gaps. They were 0.91 and 0.93 eV off (root mean square). Half of the valence offsets were within 0.38 eV, but 19 missed by over 1 eV, and the worst by 3.9 eV. Sorted afterwards, those with a face that is said to be made neutral by a partly filled plane, or with a warning of a field, did no better than predicting no change, and those with a gap of over 6 eV were about 1.2 eV off. The work and the dipole are unchecked. About a fifth of the library was added after this comparison: most of its magnets, ordered alloys and semimetals, every crystal of over 24 atoms, and those with Pr, Nd or a noble gas.", "properties": {"valence offset": {"bar": "missed, with a mean error in a change of 0.92 eV, against a bar of 0.35 and 1.76 for predicting no change", "least_change_taken_as_resolved": "0.95 eV"}, "conduction offset": {"bar": "missed, with a mean error in a change of 0.70 eV, against a bar of 0.35 and 1.42 for predicting no change", "least_change_taken_as_resolved": "0.95 eV"}}}, "known_limit": "Our DFT code often warns that a k-mesh, which is shifted off Γ, lacks the crystal's symmetry. For 107 bulk crystals with that warning, the HSE06 gaps were within 0.1 eV of VASP's. Its effect on the slabs is untested.", "warnings": ["Nothing tests how far the two crystals would react in time, or whether this interface could be grown. Other faces, endings or oxygen contents can give very different values."], "substrate": {"formula": "Ag2GeS3", "space_group": "Cmc2_1", "lattice_lengths_A": [11.71, 6.995, 6.43], "face": "(100)", "cells_in_the_ending": 1, "outer_planes_before_relaxing": "Ag₂S₂, Ge₂S₂ at 1.8 Å", "on_the_relaxed_bare_face": "each element's outermost atom lies at a depth of 0.0 Å for S, 0.7 Å for Ag and 1.9 Å for Ge", "hse06_gap_eV": 1.62, "r2scan_rvv10_gap_without_spin_orbit_coupling_eV": 0.92, "spin_orbit_coupling_included": true, "bare_ionisation_energy_eV": 6.19, "bare_electron_affinity_eV": 4.57}, "film": {"formula": "CdTe", "space_group": "F-43m", "lattice_lengths_A": [6.527, 6.527, 6.527], "face": "(110)", "cells_in_the_ending": 1, "outer_planes_before_relaxing": "CdTe, CdTe at 2.3 Å", "on_the_relaxed_bare_face": "each element's outermost atom lies at a depth of 0.0 Å for Te and 0.8 Å for Cd", "note": "The lattice lengths are the unstrained crystal's, and the bare levels the strained film's.", "hse06_gap_eV": 1.29, "r2scan_rvv10_gap_without_spin_orbit_coupling_eV": 1.17, "spin_orbit_coupling_included": true, "bare_ionisation_energy_eV": 5.43, "bare_electron_affinity_eV": 4.14}, "fit": "3 cells of CdTe(110) on 2 of Ag₂GeS₃(100), with [001] along [001], in 90.0 Å² and 156 atoms; the film is strained by +1.0% and −1.5% in the plane and +0.6% along its normal", "values": {"valence_offset_eV": 0.36, "conduction_offset_eV": 0.03, "work_of_separation_J_per_m2": 0.21, "shortest_distance_across_A": 2.78, "interface_dipole_eV": -0.4, "alignment": "between types I and II, as the two conduction edges are nearly level"}, "standard_errors": {}, "definitions": {"valence_offset_eV": "The film's valence edge less the substrate's.", "conduction_offset_eV": "The film's conduction edge less the substrate's.", "work_of_separation_J_per_m2": "The energy to part the interface into two relaxed slabs, with the film still strained.", "shortest_distance_across_A": "The shortest distance between an atom of the substrate and one of the film.", "interface_dipole_eV": "How far joining raises the film's levels against the substrate's, from where a common vacuum level puts them."}, "search": ["the learned potential PET-MAD, with D3's dispersion, relaxed 32 placings, and has a work of separation of 0.22 J/m² for this one", "Ag₂GeS₃ ends, before relaxing and in one cell of its face, in Ag₂S₂, Ge₂S₂ at 1.8 Å", "CdTe ends, before relaxing and in one cell of its face, in CdTe, CdTe at 2.3 Å"], "other_endings": [], "bonding": "shortest distance across 2.78 Å (Cd–S, the film's atom first); contacts within 1.17 times their covalent radii and 0.7 Å of both atoms' shortest: Cd–S 1.1 per nm² at 2.78 Å, Te–Ag 2.2 per nm² at 2.80–2.92 Å", "structure": {"cell_A": [[6.43, 0.0, 0.0], [0.0, 13.99, 0.0], [0.0, 0.0, 60.48]], "symbols": "S S Ag Ag Ge Ge S S Ag Ag S S S S Ag Ag Ge Ge S S Ag Ag S S S S Ag Ag Ge Ge S S Ag Ag S S S S Ag Ag Ge Ge S S Ag Ag S S S S Ag Ag Ge Ge S S Ag Ag S S S S Ag Ag Ge Ge S S Ag Ag S S S S Ag Ag Ge Ge S S Ag Ag S S S S Ag Ag Ge Ge S S Ag Ag S S Cd Te Cd Te Cd Te Cd Te Cd Te Cd Te Cd Te Cd Te Cd Te Cd Te Cd Te Cd Te Cd Te Cd Te Cd Te Cd Te Cd Te Cd Te Cd Te Cd Te Cd Te Cd Te Cd Te Cd Te Cd Te Cd Te Cd Te Cd Te Cd Te Cd Te", "substrate_atoms": 96, "positions_from_the_learned_potential_A": [[0.73, 2.04, 7.75], [3.94, 4.96, 7.75], [3.02, 2.77, 8.4], [6.22, 4.23, 8.4], [3.42, 5.89, 9.63], [0.21, 1.11, 9.64], [1.1, 6.01, 9.7], [4.32, 0.99, 9.71], [0.01, 4.48, 11.49], [3.22, 2.52, 11.48], [3.96, 4.89, 11.5], [0.74, 2.11, 11.5], [0.72, 5.64, 13.67], [3.93, 1.36, 13.67], [3.21, 5.96, 13.71], [6.42, 1.04, 13.71], [3.4, 2.38, 15.52], [0.18, 4.62, 15.52], [1.06, 2.51, 15.52], [4.28, 4.49, 15.52], [6.42, 1.04, 17.32], [3.21, 5.96, 17.32], [3.93, 1.36, 17.36], [0.72, 5.64, 17.36], [0.72, 2.14, 19.52], [3.93, 4.86, 19.52], [3.21, 2.46, 19.57], [6.42, 4.53, 19.57], [3.4, 5.87, 21.37], [0.18, 1.12, 21.37], [1.06, 6.01, 21.37], [4.28, 0.99, 21.37], [6.42, 4.53, 23.17], [3.21, 2.46, 23.17], [3.93, 4.86, 23.22], [0.72, 2.14, 23.22], [0.73, 5.93, 25.22], [4.09, 1.38, 25.36], [3.22, 6.29, 25.26], [0.07, 0.69, 25.23], [3.46, 2.54, 27.11], [0.27, 4.67, 26.93], [1.15, 2.57, 26.78], [4.37, 4.63, 26.92], [0.02, 1.82, 29.0], [3.11, 6.29, 28.44], [3.95, 1.83, 29.1], [0.86, 5.33, 28.91], [0.73, 9.04, 7.75], [3.94, 11.95, 7.75], [3.02, 9.76, 8.4], [6.22, 11.22, 8.4], [3.42, 12.88, 9.63], [0.21, 8.1, 9.64], [1.1, 13.0, 9.7], [4.32, 7.98, 9.71], [0.01, 11.47, 11.49], [3.22, 9.52, 11.48], [3.96, 11.89, 11.5], [0.74, 9.1, 11.5], [0.72, 12.63, 13.67], [3.93, 8.35, 13.67], [3.21, 12.95, 13.71], [6.42, 8.03, 13.71], [3.4, 9.37, 15.52], [0.18, 11.61, 15.52], [1.06, 9.5, 15.52], [4.28, 11.48, 15.52], [6.42, 8.03, 17.32], [3.21, 12.95, 17.32], [3.93, 8.35, 17.36], [0.72, 12.63, 17.36], [0.72, 9.13, 19.52], [3.93, 11.85, 19.52], [3.21, 9.46, 19.57], [6.42, 11.53, 19.57], [3.4, 12.87, 21.37], [0.18, 8.12, 21.37], [1.06, 13.0, 21.37], [4.28, 7.98, 21.37], [6.42, 11.53, 23.17], [3.21, 9.46, 23.17], [3.93, 11.85, 23.22], [0.72, 9.13, 23.22], [0.93, 12.38, 25.34], [4.05, 8.62, 25.56], [3.4, 12.99, 25.5], [0.15, 8.35, 25.73], [3.47, 9.53, 27.46], [0.29, 11.82, 27.34], [1.16, 9.66, 27.68], [4.39, 11.62, 27.51], [0.15, 7.73, 29.14], [3.15, 13.55, 28.52], [4.13, 8.41, 29.28], [0.71, 13.29, 28.83], [5.78, 2.13, 51.93], [4.5, 13.79, 52.73], [3.1, 13.79, 50.3], [1.49, 2.13, 50.16], [6.25, 2.12, 47.89], [4.65, 13.77, 47.89], [3.03, 13.77, 45.57], [1.43, 2.12, 45.57], [6.25, 2.12, 43.25], [4.65, 13.77, 43.25], [3.03, 13.77, 40.93], [1.43, 2.12, 40.93], [6.25, 2.12, 38.61], [4.65, 13.77, 38.6], [3.03, 13.77, 36.28], [1.43, 2.12, 36.28], [6.19, 2.11, 33.96], [4.7, 13.7, 33.99], [2.64, 13.75, 32.13], [1.21, 2.09, 31.54], [5.78, 6.8, 51.93], [4.5, 4.47, 52.73], [3.1, 4.46, 50.3], [1.49, 6.79, 50.16], [6.25, 6.78, 47.89], [4.65, 4.45, 47.89], [3.03, 4.45, 45.57], [1.43, 6.78, 45.57], [6.25, 6.78, 43.25], [4.65, 4.45, 43.25], [3.03, 4.45, 40.93], [1.43, 6.78, 40.93], [6.25, 6.78, 38.61], [4.65, 4.45, 38.6], [3.03, 4.45, 36.28], [1.43, 6.78, 36.28], [6.17, 6.81, 34.04], [4.59, 4.46, 33.92], [2.48, 4.5, 32.05], [1.31, 6.99, 31.75], [5.78, 11.46, 51.93], [4.5, 9.13, 52.73], [3.1, 9.13, 50.3], [1.49, 11.46, 50.16], [6.25, 11.44, 47.89], [4.65, 9.11, 47.89], [3.03, 9.11, 45.57], [1.43, 11.44, 45.57], [6.25, 11.44, 43.25], [4.65, 9.11, 43.25], [3.03, 9.11, 40.93], [1.43, 11.44, 40.93], [6.25, 11.44, 38.61], [4.65, 9.11, 38.6], [3.03, 9.11, 36.28], [1.43, 11.44, 36.28], [6.42, 11.36, 33.87], [4.66, 9.16, 33.98], [3.07, 9.18, 31.69], [1.39, 11.37, 31.47]], "relaxed_positions_A": [[0.73, 2.04, 7.75], [3.94, 4.96, 7.75], [3.02, 2.77, 8.4], [6.22, 4.23, 8.4], [3.42, 5.89, 9.63], [0.21, 1.11, 9.64], [1.1, 6.01, 9.7], [4.32, 0.99, 9.71], [0.01, 4.48, 11.49], [3.22, 2.52, 11.48], [3.96, 4.89, 11.5], [0.74, 2.11, 11.5], [0.72, 5.64, 13.67], [3.93, 1.36, 13.67], [3.21, 5.96, 13.71], [6.42, 1.04, 13.71], [3.4, 2.38, 15.52], [0.18, 4.62, 15.52], [1.06, 2.51, 15.52], [4.28, 4.49, 15.52], [6.42, 1.04, 17.32], [3.21, 5.96, 17.32], [3.93, 1.36, 17.36], [0.72, 5.64, 17.36], [0.72, 2.14, 19.52], [3.93, 4.86, 19.52], [3.21, 2.46, 19.57], [6.42, 4.53, 19.57], [3.4, 5.87, 21.37], [0.18, 1.12, 21.37], [1.06, 6.01, 21.37], [4.28, 0.99, 21.37], [6.42, 4.53, 23.17], [3.21, 2.46, 23.17], [3.93, 4.86, 23.22], [0.72, 2.14, 23.22], [0.72, 5.92, 25.21], [4.08, 1.37, 25.35], [3.21, 6.29, 25.24], [0.08, 0.68, 25.24], [3.48, 2.54, 27.11], [0.27, 4.66, 26.92], [1.16, 2.56, 26.79], [4.36, 4.63, 26.91], [0.04, 1.91, 29.02], [3.08, 6.29, 28.44], [3.97, 1.81, 29.1], [0.82, 5.34, 28.89], [0.73, 9.04, 7.75], [3.94, 11.95, 7.75], [3.02, 9.76, 8.4], [6.22, 11.22, 8.4], [3.42, 12.88, 9.63], [0.21, 8.1, 9.64], [1.1, 13.0, 9.7], [4.32, 7.98, 9.71], [0.01, 11.47, 11.49], [3.22, 9.52, 11.48], [3.96, 11.89, 11.5], [0.74, 9.1, 11.5], [0.72, 12.63, 13.67], [3.93, 8.35, 13.67], [3.21, 12.95, 13.71], [6.42, 8.03, 13.71], [3.4, 9.37, 15.52], [0.18, 11.61, 15.52], [1.06, 9.5, 15.52], [4.28, 11.48, 15.52], [6.42, 8.03, 17.32], [3.21, 12.95, 17.32], [3.93, 8.35, 17.36], [0.72, 12.63, 17.36], [0.72, 9.13, 19.52], [3.93, 11.85, 19.52], [3.21, 9.46, 19.57], [6.42, 11.53, 19.57], [3.4, 12.87, 21.37], [0.18, 8.12, 21.37], [1.06, 13.0, 21.37], [4.28, 7.98, 21.37], [6.42, 11.53, 23.17], [3.21, 9.46, 23.17], [3.93, 11.85, 23.22], [0.72, 9.13, 23.22], [0.93, 12.36, 25.34], [4.05, 8.62, 25.56], [3.4, 12.97, 25.5], [0.15, 8.35, 25.74], [3.47, 9.54, 27.46], [0.28, 11.81, 27.34], [1.16, 9.66, 27.69], [4.37, 11.63, 27.53], [0.13, 7.76, 29.21], [3.09, 13.54, 28.55], [4.11, 8.41, 29.27], [0.64, 13.33, 28.78], [5.79, 2.13, 51.93], [4.5, 13.79, 52.73], [3.11, 13.79, 50.3], [1.5, 2.13, 50.17], [6.25, 2.12, 47.9], [4.65, 13.77, 47.89], [3.04, 13.77, 45.57], [1.44, 2.12, 45.57], [6.25, 2.12, 43.25], [4.65, 13.77, 43.25], [3.04, 13.77, 40.93], [1.44, 2.12, 40.93], [6.25, 2.12, 38.61], [4.65, 13.77, 38.61], [3.04, 13.77, 36.29], [1.44, 2.12, 36.28], [6.2, 2.1, 33.97], [4.69, 13.7, 33.97], [2.64, 13.72, 32.08], [1.23, 2.09, 31.55], [5.79, 6.8, 51.93], [4.5, 4.47, 52.73], [3.11, 4.46, 50.3], [1.5, 6.79, 50.17], [6.25, 6.78, 47.9], [4.65, 4.45, 47.89], [3.04, 4.45, 45.57], [1.44, 6.78, 45.57], [6.25, 6.78, 43.25], [4.65, 4.45, 43.25], [3.04, 4.45, 40.93], [1.44, 6.78, 40.93], [6.25, 6.78, 38.61], [4.65, 4.45, 38.61], [3.04, 4.45, 36.29], [1.44, 6.78, 36.28], [6.18, 6.8, 34.05], [4.6, 4.45, 33.92], [2.5, 4.5, 32.03], [1.34, 6.99, 31.76], [5.79, 11.46, 51.93], [4.5, 9.13, 52.73], [3.11, 9.13, 50.3], [1.5, 11.46, 50.17], [6.25, 11.44, 47.9], [4.65, 9.11, 47.89], [3.04, 9.11, 45.57], [1.44, 11.44, 45.57], [6.25, 11.44, 43.25], [4.65, 9.11, 43.25], [3.04, 9.11, 40.93], [1.44, 11.44, 40.93], [6.25, 11.44, 38.61], [4.65, 9.11, 38.61], [3.04, 9.11, 36.29], [1.44, 11.44, 36.28], [6.43, 11.38, 33.87], [4.69, 9.16, 34.0], [3.08, 9.19, 31.73], [1.38, 11.35, 31.47]], "largest_force_eV_per_A": 0.034}, "run_times": ["structure search with the learned potential PET-MAD and D3 (156 atoms): 284 s on 16 vCPUs (AMD EPYC).", "r²SCAN+rVV10 potentials and edges of a bulk crystal in our DFT code, 2 runs (2 to 12 atoms): 4 to 7 s each on 16 vCPUs (AMD EPYC).", "HSE06 band edges of a bulk crystal in our DFT code, 2 runs (2 to 12 atoms): 9 to 14 s each on 16 vCPUs (AMD EPYC).", "r²SCAN+rVV10 relaxation of a slab in our DFT code, 3 runs (60 to 156 atoms): 104 to 818 s each on 16 vCPUs (AMD EPYC, Intel Xeon).", "r²SCAN+rVV10 single point of a slab in our DFT code, 3 runs (60 to 156 atoms): 56 to 319 s each on 16 vCPUs (Intel Xeon)."]}